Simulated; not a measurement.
{"material": "perovskite SrZrO₃, stress-free", "wanted": "its energy against competing phases", "series": ["perovskite SrMO₃, stress-free: M changes", "perovskite AZrO₃, stress-free: A changes"], "method": "Plane-wave PAW DFT in VASP 6.6.1 (a patched build, r10), at 0 K and without spin, in a neutral periodic cell, Sr₄Zr₄O₁₂. It has a cutoff of 600 eV, mostly the GW potentials, a correction for Pulay stress, and 16 k-points, moved a quarter of a step off Γ. The learned potential PET-MAD searched for distortions from 34 shaken starts, and PBEsol relaxed its lowest minimum. Each functional relaxed the atoms and the lattice itself, and went on downhill wherever a vibration at Γ was unstable, alone or with a strain, whose stiffness was taken from the learned potential. So only distortions with this cell's period were tried. Each other phase has its own search and relaxations, in a cell and on a k-mesh of its own. The ilmenite-type, 4H hexagonal and defect-pyrochlore cells had no test of their vibrations in DFT. HSE06's energies are for the r²SCAN+rVV10 structures, as PBEsol's on a fine k-mesh plus the hybrid's change from it on a coarse one.", "definitions": "A formula unit is that of the undoped host, SrZrO₃, with its share of any added or missing atoms. Energies have no zero-point or thermal part, and no surfaces. A cell's framework is the bonds of the cations on Zr's sites, up to 1.3 times each one's mean length. The cell counts as its phase while it keeps most of the ideal framework's bonds, gains few others, and keeps roughly its shape, so it may be tilted, distorted, or rebuilt around a dopant. Coordinations are Hoppe's effective ones.", "known_errors": ["These energies have no check against measurements for such oxides.", "In four cases, finer k-meshes moved these energies by up to 1.5 meV per formula unit (6% of that difference), and HSE06's by up to 4 meV (1% of that one).", "The learned potential slightly favours polar forms. Of the first 135 cells that were searched again from another seed, two ended lower, by 1 and 4 meV per formula unit. "], "the ilmenite-type phase's energy over the perovskite one's, in meV per formula unit": {"r²SCAN+rVV10": 401.4, "PBEsol": 303.0, "LDA": 352.8, "HSE06": 278.8, "methods_agree_on_the_sign": "yes"}, "the 4H hexagonal phase's energy over the perovskite one's, in meV per formula unit": {"r²SCAN+rVV10": 706.4, "PBEsol": 592.2, "LDA": 676.4, "HSE06": 573.5, "methods_agree_on_the_sign": "yes"}, "the defect-pyrochlore phase's energy over the perovskite one's, in meV per formula unit": {"r²SCAN+rVV10": 1620.4, "PBEsol": 1475.3, "LDA": 1489.3, "HSE06": 1557.1, "methods_agree_on_the_sign": "yes"}, "each_phase_in_r²SCAN+rVV10": {"perovskite": {"space_group": "Pnma", "a_b_c_A": [4.103, 4.103, 4.095], "volume_per_formula_unit_A3": 68.93, "mean_bond_A_and_coordination": {"Sr": [2.671, 7.8], "Zr": [2.097, 6.0]}, "framework's_bonds": {"ideal": 24, "lost": 0, "new": 0}, "largest_shift_from_an_ideal_site_A": 0.45, "HSE06_gap_eV": 5.35}, "ilmenite-type": {"space_group": "R-3", "a_b_c_A": [5.679, 5.679, 15.945], "volume_per_formula_unit_A3": 74.23, "mean_bond_A_and_coordination": {"Sr": [2.51, 5.8], "Zr": [2.108, 5.8]}, "framework's_bonds": {"ideal": 12, "lost": 0, "new": 0}, "largest_shift_from_an_ideal_site_A": 0.1, "HSE06_gap_eV": 6.4}, "4H hexagonal": {"space_group": "P31c", "a_b_c_A": [5.882, 5.882, 10.087], "volume_per_formula_unit_A3": 75.55, "mean_bond_A_and_coordination": {"Sr": [2.558, 5.6], "Zr": [2.102, 5.9]}, "framework's_bonds": {"ideal": 24, "lost": 0, "new": 0}, "largest_shift_from_an_ideal_site_A": 0.99, "HSE06_gap_eV": 5.23}, "defect-pyrochlore": {"space_group": "I4_122", "a_b_c_A": [10.344, 10.849, 10.344], "volume_per_formula_unit_A3": 72.56, "mean_bond_A_and_coordination": {"Sr": [2.509, 5.6], "Zr": [2.115, 6.0]}, "framework's_bonds": {"ideal": 24, "lost": 0, "new": 0}, "largest_shift_from_an_ideal_site_A": 0.81, "HSE06_gap_eV": 2.33}}, "run_times": ["a search with the learned potential PET-MAD, 4 runs (10 to 20 atoms): 32 to 108 s each on 16 vCPUs (AMD EPYC).", "PBEsol permittivity and Born charges by perturbation theory in Quantum ESPRESSO (20 atoms): 1,328 s on 16 vCPUs (AMD EPYC).", "PBEsol forces on displaced atoms in Quantum ESPRESSO, 3 runs (20 atoms): 322 to 330 s each on 16 vCPUs (AMD EPYC)."]}